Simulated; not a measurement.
{"formula": "Rb2HAsO4·6H2O", "space_group": "Cc", "property": "orbital make-up of the electronic states", "method": {"name": "r²SCAN, with Löwdin's projections of the states", "program": "our DFT code", "known_error": "In our tests on 61 crystals, our DFT code and VASP agreed within 0.05 eV on a centre and 1 point on a share nine times in ten, but another choice of orbitals often changes a share by 10 to 60% of itself, and typically moves a centre by 0.1 eV, or by 0.3 for an early metal's d and 0.7 for a metal's p."}, "notes": ["Our DFT code projects the states on free atoms' orbitals, made orthogonal by Löwdin's method, and our own script averages over energy, so counts and shares are approximate.", "A shell's centre is the mean energy of the middle 80% of its filled states, over all its element's atoms, and its marks are the means around their 10% and 90% points. Its count includes its share of the bonds, so a formally empty shell has one too.", "What a shell has below the lowest energy that is counted, as in the 2s bands of N, O and F, is left out, so its count can be short.", "Energies are from the valence-band top, and states are counted down to −12 eV, or −17 for Rb 4p and As 4s. A shell may have gaps between its marks, so its centre is a mean and needn't be a level. Weight in a distant band can pull a mark far out, and the centre too.", "The shares of the highest filled and the lowest empty state are means over any states that are degenerate with them. Those within 0.3 eV can differ, since a flatter band nearby can outweigh that state.", "These states are calculated without spin–orbit coupling, which would split Rb 4p.", "The remaining notes are on the crystal's structure and ground state.", "The gap in r²SCAN is typically 20 to 30% too narrow, by our tests."], "caution": "Some of these results are doubtful; see the notes after them.", "values": {"filled_shells": {"Rb 4p": {"electrons_per_atom": 6.0, "centre_eV": -8.0, "lower_mark_eV": -8.1, "upper_mark_eV": -7.8}, "H 1s": {"electrons_per_atom": 0.4, "centre_eV": -6.17, "lower_mark_eV": -7.2, "upper_mark_eV": -3.2}, "As 4s": {"electrons_per_atom": 0.5, "centre_eV": -7.93, "lower_mark_eV": -8.4, "upper_mark_eV": -5.5}, "As 4p": {"electrons_per_atom": 1.2, "centre_eV": -3.92, "lower_mark_eV": -6.4, "upper_mark_eV": -2.1}, "O 2p": {"electrons_per_atom": 5.0, "centre_eV": -2.5, "lower_mark_eV": -6.7, "upper_mark_eV": -0.4}}, "shares_within_0.3_eV_of_the_valence_band_top_percent": {"O 2p": 98, "the rest": 1}, "shares_within_0.3_eV_of_the_conduction_band_bottom_percent": {"H 1s": 16, "O 2p": 11, "As 4s": 10, "the rest": 62}, "shares_of_the_highest_filled_state_percent": {"O 2p": 98, "the rest": 1}, "shares_of_the_lowest_empty_state_percent": {"H 1s": 15, "As 4s": 9, "O 2p": 9, "the rest": 67}}, "structure": {"cell": {"a": 9.275, "b": 9.591, "c": 12.953, "beta": 93.89}, "sites": [["Rb", "4a", 0, 0.1207, 0], ["Rb", "4a", 0.1228, 0.2506, 0.7121], ["H", "4a", 0.0201, 0.0554, 0.2706], ["H", "4a", 0.1006, 0.2302, 0.4514], ["H", "4a", 0.157, 0.4767, 0.4509], ["H", "4a", 0.2029, 0.4685, 0.065], ["H", "4a", 0.2339, 0.1383, 0.4717], ["H", "4a", 0.274, 0.3098, 0.9438], ["H", "4a", 0.2808, 0.1346, 0.1567], ["H", "4a", 0.3068, 0.141, 0.3237], ["H", "4a", 0.335, 0.133, 0.0448], ["H", "4a", 0.3734, 0.1937, 0.8955], ["H", "4a", 0.3671, 0.4799, 0.256], ["H", "4a", 0.3993, 0.0659, 0.6388], ["H", "4a", 0.4302, 0.0414, 0.3695], ["As", "4a", 0.0857, 0.3421, 0.2422], ["O", "4a", 0.0362, 0.3767, 0.3627], ["O", "4a", 0.1425, 0.1614, 0.5003], ["O", "4a", 0.1499, 0.179, 0.234], ["O", "4a", 0.1919, 0.4648, 0.1969], ["O", "4a", 0.2299, 0.4702, -0.0074], ["O", "4a", 0.2792, 0.2108, 0.9239], ["O", "4a", 0.3592, 0.0994, 0.1155], ["O", "4a", 0.3861, 0.1331, 0.3774], ["O", "4a", 0.4262, 0.1631, 0.6606], ["O", "4a", 0.4639, 0.4749, 0.2913]], "relaxed_in": "r²SCAN", "starting_structure": "a guess, made by putting other elements into another crystal's structure, and relaxing or resizing it with learned potentials"}, "ground_state": {"method": "r²SCAN", "program": "our DFT code", "energy_above_hull_meV_per_atom": 0, "magnetic_order": "none"}, "notes_on_the_results": {"notes": ["The highest energy at which Rb 4p holds most of the states is −7.78 eV, and the next band begins 0.70 eV above that.", "The rest of the states lies in shells that aren't named, such as most elements' outer s, or in no orbital, as between the atoms. At the conduction-band bottom it is so large that the named shells are a poor description. Most metals' empty p shells aren't projected on, so their neighbours' counts and shares take in part of that weight."]}, "run_times": {"this_property": ["Our DFT code, r²SCAN single point with density of states (52 atoms, 48 k-points, 405-point k-mesh for the density of states): 1.7 min on 16 vCPUs (AMD EPYC)."]}}